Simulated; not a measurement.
{"material": "I4/mmm SnF₄(001) on I-42d CuAlTe₂(110)", "family": "junctions of semiconductors and insulators", "design": {"substrate": "CuAlTe2", "film": "SnF4", "fit": 1}, "method": "One abrupt interface between two stoichiometric slabs in vacuum, at 0 K, with the film strained to the substrate. Indices are on the axes of each space group's standard setting. Each crystal was relaxed beforehand in r²SCAN+rVV10 in VASP. The learned potential PET-MAD ranked its faces and endings, and with D3 chose the arrangement, and but for magnetic metals and some other magnets set the film's thinning and inner displacements and each slab's far face, which DFT holds as they are. r²SCAN+rVV10 in our DFT code (PAW, 480 eV, dipole correction) relaxed up to 6 Å on each side of the interface, and the same atoms of each slab alone, for up to three pairs of endings. The values are those of the pair with the highest work of separation less the cost of its two cuts, which is the potential's less what the bare slabs gain in DFT. Band edges are those of the unstrained bulk crystals in HSE06, plus any spin–orbit shift from r²SCAN in VASP, lined up by the atoms' potentials in each slab's middle, and followed to the interface along any field there.", "check_against_measurements": {"summary": "The valence offsets were compared with published measurements on 103 pairs, whatever face was measured, and the conduction offsets on 40, many of them derived from measured gaps. They were 0.91 and 0.93 eV off (root mean square). Half of the valence offsets were within 0.38 eV, but 19 missed by over 1 eV, and the worst by 3.9 eV. Sorted afterwards, those with a face that is said to be made neutral by a partly filled plane, or with a warning of a field, did no better than predicting no change, and those with a gap of over 6 eV were about 1.2 eV off. The work and the dipole are unchecked. About a fifth of the library was added after this comparison: most of its magnets, ordered alloys and semimetals, every crystal of over 24 atoms, and those with Pr, Nd or a noble gas.", "properties": {"valence offset": {"bar": "missed, with a mean error in a change of 0.92 eV, against a bar of 0.35 and 1.76 for predicting no change", "least_change_taken_as_resolved": "0.95 eV"}, "conduction offset": {"bar": "missed, with a mean error in a change of 0.70 eV, against a bar of 0.35 and 1.42 for predicting no change", "least_change_taken_as_resolved": "0.95 eV"}}}, "known_limit": "Our DFT code often warns that a k-mesh, which is shifted off Γ, lacks the crystal's symmetry. For 107 bulk crystals with that warning, the HSE06 gaps were within 0.1 eV of VASP's. Its effect on the slabs is untested.", "warnings": ["Nothing tests how far the two crystals would react in time, or whether this interface could be grown. Other faces, endings or oxygen contents can give very different values."], "caution": "Some of these results are doubtful; see the notes after them.", "substrate": {"formula": "CuAlTe2", "space_group": "I-42d", "lattice_lengths_A": [6.017, 6.017, 11.96], "face": "(110)", "cells_in_the_ending": 1, "outer_planes_before_relaxing": "CuAlTe₂, CuAlTe₂ at 2.2 Å", "on_the_relaxed_bare_face": "each element's outermost atom lies at a depth of 0.0 Å for Te, 1.0 Å for Cu and 1.1 Å for Al", "hse06_gap_eV": 2.11, "r2scan_rvv10_gap_without_spin_orbit_coupling_eV": 1.69, "spin_orbit_coupling_included": true, "bare_ionisation_energy_eV": 5.32, "bare_electron_affinity_eV": 3.21}, "film": {"formula": "SnF4", "space_group": "I4/mmm", "lattice_lengths_A": [4.065, 4.065, 7.606], "face": "(001)", "cells_in_the_ending": 1, "outer_planes_before_relaxing": "F, SnF₂ at 1.9 Å", "on_the_relaxed_bare_face": "each element's outermost atom lies at a depth of 0.0 Å for F and 1.9 Å for Sn", "note": "The lattice lengths are the unstrained crystal's, and the bare levels the strained film's.", "hse06_gap_eV": 5.54, "r2scan_rvv10_gap_without_spin_orbit_coupling_eV": 4.07, "spin_orbit_coupling_included": true, "bare_ionisation_energy_eV": 12.36, "bare_electron_affinity_eV": 6.81}, "fit": "6 cells of SnF₄(001) on 2 of CuAlTe₂(110), with [100] along [1-10], in 101.8 Å² and 222 atoms; the film is strained by +4.7% and −1.9% in the plane and +0.2% along its normal", "values": {"valence_offset_eV": -4.76, "conduction_offset_eV": -1.33, "work_of_separation_J_per_m2": 0.62, "shortest_distance_across_A": 1.67, "interface_dipole_eV": 2.28, "alignment": "staggered (type II), with the lower conduction edge in SnF₄ and the higher valence edge in CuAlTe₂"}, "standard_errors": {}, "definitions": {"valence_offset_eV": "The film's valence edge less the substrate's.", "conduction_offset_eV": "The film's conduction edge less the substrate's.", "work_of_separation_J_per_m2": "The energy to part the interface into two relaxed slabs, with the film still strained.", "shortest_distance_across_A": "The shortest distance between an atom of the substrate and one of the film.", "interface_dipole_eV": "How far joining raises the film's levels against the substrate's, from where a common vacuum level puts them."}, "search": ["the learned potential PET-MAD, with D3's dispersion, relaxed 32 placings, and has a work of separation of 0.67 J/m² for this one", "CuAlTe₂ ends, before relaxing and in one cell of its face, in CuAlTe₂, CuAlTe₂ at 2.2 Å", "SnF₄ ends, before relaxing and in one cell of its face, in F, SnF₂ at 1.9 Å"], "other_endings": [], "bonding": "shortest distance across 1.67 Å (F–Al, the film's atom first); contacts within 1.17 times their covalent radii and 0.7 Å of both atoms' shortest: F–Al 2.0 per nm² at 1.67–1.83 Å, F–Cu 1.0 per nm² at 2.18 Å", "structure": {"cell_A": [[4.933, 6.934, 0.0], [-9.745, 6.934, 0.0], [0.0, 0.0, 51.84]], "symbols": "Te Cu Al Te Te Cu Al Te Te Cu Al Te Te Cu Al Te Te Cu Al Te Te Cu Al Te Te Cu Al Te Te Cu Al Te Te Cu Al Te Te Cu Al Te Te Cu Al Te Te Cu Al Te Te Cu Al Te Te Cu Al Te Te Cu Al Te Te Cu Al Te Te Cu Al Te Te Cu Al Te F Sn F F F F Sn F F F F Sn F F F F Sn F F F F Sn F F F F Sn F F F F Sn F F F F Sn F F F F Sn F F F F Sn F F F F Sn F F F F Sn F F F F Sn F F F F Sn F F F F Sn F F F F Sn F F F F Sn F F F F Sn F F F F Sn F F F F Sn F F F F Sn F F F F Sn F F F F Sn F F F F Sn F F F F Sn F F F F Sn F F F F Sn F F F F Sn F F F F Sn F F F F Sn F F F", "substrate_atoms": 72, "positions_from_the_learned_potential_A": [[2.34, 6.09, 7.09], [-2.81, 7.24, 7.79], [1.87, 3.65, 7.88], [-0.09, 2.57, 6.75], [-1.19, 6.0, 9.26], [-0.84, 3.4, 9.04], [1.24, 7.01, 9.25], [-5.91, 9.62, 9.28], [0.06, 2.6, 11.34], [-7.25, 10.41, 11.32], [-2.42, 6.9, 11.38], [2.44, 6.05, 11.41], [-6.08, 9.5, 13.46], [1.26, 6.93, 13.5], [-1.2, 3.47, 13.5], [-1.17, 6.1, 13.54], [2.5, 6.1, 15.59], [-2.41, 6.93, 15.63], [-7.28, 10.4, 15.63], [-0.01, 2.57, 15.67], [-1.21, 6.04, 17.72], [-1.2, 3.47, 17.76], [1.26, 6.93, 17.76], [-6.04, 9.56, 17.79], [-0.05, 2.66, 19.88], [2.37, 3.52, 19.8], [-2.35, 6.92, 19.93], [2.41, 6.08, 19.94], [-6.11, 9.48, 21.77], [1.37, 6.92, 22.2], [-1.19, 3.45, 22.17], [-1.11, 6.11, 22.11], [2.73, 6.05, 24.1], [-9.64, 7.03, 23.92], [-7.16, 10.41, 24.03], [0.11, 2.62, 24.22], [-5.0, 6.09, 7.09], [-0.4, 0.31, 7.79], [-0.53, 10.58, 7.88], [-2.5, 9.5, 6.75], [-3.59, 12.93, 9.26], [-3.25, 10.33, 9.04], [-6.09, 7.01, 9.25], [-3.5, 2.68, 9.28], [-2.35, 9.53, 11.34], [-4.85, 3.47, 11.32], [-4.82, 13.83, 11.38], [-4.9, 6.05, 11.41], [1.26, 9.5, 13.46], [-6.08, 6.93, 13.5], [-3.61, 10.4, 13.5], [-8.51, 6.1, 13.54], [-4.84, 6.1, 15.59], [-9.75, 6.93, 15.63], [0.06, 10.4, 15.63], [-2.41, 9.5, 15.67], [-3.62, 12.97, 17.72], [-3.61, 10.4, 17.76], [-6.08, 6.93, 17.76], [-3.63, 2.63, 17.79], [-2.32, 9.54, 19.81], [0.14, 10.32, 20.0], [-0.05, 0.04, 19.86], [-4.82, 5.98, 19.86], [1.23, 9.53, 22.19], [-6.02, 6.92, 21.9], [-3.66, 10.36, 21.93], [-8.46, 6.06, 21.9], [-5.11, 6.32, 24.14], [-2.76, 7.13, 23.73], [-5.21, 3.78, 24.1], [-2.67, 9.66, 24.18], [-2.89, 7.24, 45.09], [-2.91, 7.2, 43.22], [-1.28, 6.05, 43.24], [-1.68, 8.92, 43.25], [2.81, 8.38, 41.32], [-0.02, 7.81, 41.22], [-0.03, 7.8, 39.32], [-1.65, 8.95, 39.32], [-1.26, 6.06, 39.32], [-0.03, 7.8, 37.42], [-2.88, 7.22, 37.4], [-2.88, 7.22, 35.51], [-1.26, 6.06, 35.5], [-1.65, 8.95, 35.51], [2.83, 8.37, 33.61], [-0.03, 7.8, 33.59], [-0.03, 7.8, 31.69], [-1.65, 8.95, 31.69], [-1.26, 6.06, 31.69], [-0.04, 7.84, 29.8], [-3.03, 7.37, 29.44], [-2.7, 7.06, 27.6], [-1.09, 6.04, 28.18], [-1.51, 8.98, 27.51], [-2.37, 1.74, 26.05], [0.36, 4.93, 45.09], [0.34, 4.89, 43.22], [1.97, 3.74, 43.24], [1.57, 6.61, 43.25], [-3.69, 13.0, 41.32], [3.22, 5.5, 41.22], [3.22, 5.49, 39.32], [1.6, 6.64, 39.32], [1.99, 3.75, 39.32], [3.22, 5.48, 37.42], [0.36, 4.91, 37.4], [0.36, 4.91, 35.51], [1.99, 3.75, 35.5], [1.6, 6.64, 35.51], [-3.67, 13.0, 33.61], [3.22, 5.48, 33.59], [3.22, 5.49, 31.69], [1.6, 6.64, 31.69], [1.99, 3.75, 31.69], [3.31, 5.48, 29.79], [0.57, 4.87, 29.79], [0.58, 4.92, 27.91], [2.06, 3.71, 27.55], [1.81, 6.69, 27.81], [-8.32, 6.54, 25.5], [-6.14, 9.55, 45.09], [-6.16, 9.51, 43.22], [-4.53, 8.36, 43.24], [-4.93, 11.23, 43.25], [-0.44, 10.69, 41.32], [-3.27, 10.12, 41.22], [-3.27, 10.11, 39.32], [-4.9, 11.26, 39.32], [-4.51, 8.38, 39.32], [-3.28, 10.11, 37.42], [-6.13, 9.53, 37.4], [-6.13, 9.53, 35.51], [-4.51, 8.37, 35.5], [-4.9, 11.26, 35.51], [-0.42, 10.68, 33.61], [-3.28, 10.11, 33.59], [-3.27, 10.11, 31.69], [-4.9, 11.26, 31.69], [-4.51, 8.38, 31.69], [-3.35, 10.1, 29.78], [-6.3, 9.48, 30.04], [-5.69, 9.63, 28.18], [-4.2, 7.98, 26.85], [-4.59, 11.74, 27.11], [0.15, 10.29, 25.81], [-0.42, 10.71, 45.09], [-0.44, 10.67, 43.22], [1.19, 9.52, 43.24], [-4.14, 5.45, 43.25], [0.34, 4.91, 41.32], [-2.49, 4.34, 41.22], [-2.49, 4.33, 39.32], [-4.12, 5.48, 39.32], [1.21, 9.53, 39.32], [-2.49, 4.33, 37.42], [-0.42, 10.68, 37.4], [-0.42, 10.69, 35.51], [1.21, 9.53, 35.5], [-4.12, 5.49, 35.51], [0.36, 4.91, 33.61], [-2.49, 4.33, 33.59], [-2.49, 4.33, 31.69], [-4.12, 5.48, 31.69], [1.21, 9.53, 31.69], [-2.53, 4.34, 29.79], [-0.63, 10.81, 29.65], [-0.34, 10.64, 27.81], [1.22, 9.48, 28.12], [-3.95, 5.26, 27.56], [0.32, 5.22, 26.05], [2.83, 8.4, 45.09], [2.81, 8.35, 43.22], [4.44, 7.2, 43.24], [-0.9, 3.14, 43.25], [-6.16, 9.54, 41.32], [0.76, 2.03, 41.22], [0.76, 2.02, 39.32], [-0.87, 3.17, 39.32], [4.46, 7.22, 39.32], [0.75, 2.02, 37.42], [2.83, 8.37, 37.4], [2.83, 8.38, 35.51], [4.45, 7.22, 35.5], [-0.87, 3.18, 35.51], [-6.13, 9.53, 33.61], [0.75, 2.02, 33.59], [0.76, 2.02, 31.69], [-0.87, 3.17, 31.69], [4.46, 7.22, 31.69], [0.71, 1.99, 29.79], [-1.95, 1.4, 29.77], [-1.96, 1.52, 27.89], [-0.27, 0.57, 27.44], [-0.82, 3.27, 27.78], [-6.26, 9.64, 25.21], [-3.67, 13.02, 45.09], [-3.69, 12.98, 43.22], [-2.06, 11.83, 43.24], [-7.39, 7.76, 43.25], [-2.91, 7.22, 41.32], [-5.74, 6.66, 41.22], [-5.74, 6.64, 39.32], [-7.37, 7.8, 39.32], [-2.04, 11.84, 39.32], [-5.74, 6.64, 37.42], [-3.67, 13.0, 37.4], [-3.67, 13.0, 35.51], [-2.04, 11.84, 35.5], [-7.37, 7.8, 35.51], [-2.88, 7.22, 33.61], [-5.74, 6.64, 33.59], [-5.74, 6.64, 31.69], [-7.37, 7.8, 31.69], [-2.04, 11.84, 31.69], [-5.69, 6.63, 29.79], [-8.39, 6.03, 29.35], [-8.33, 6.29, 27.47], [-6.71, 4.9, 27.15], [-7.1, 7.79, 27.55], [-2.05, 6.67, 25.82]], "relaxed_positions_A": [[2.34, 6.09, 7.09], [-2.81, 7.24, 7.79], [1.87, 3.65, 7.88], [-0.09, 2.57, 6.75], [-1.19, 6.0, 9.26], [-0.84, 3.4, 9.04], [1.24, 7.01, 9.25], [-5.91, 9.62, 9.28], [0.06, 2.6, 11.34], [-7.25, 10.41, 11.32], [-2.42, 6.9, 11.38], [2.44, 6.05, 11.41], [-6.08, 9.5, 13.46], [1.26, 6.93, 13.5], [-1.2, 3.47, 13.5], [-1.17, 6.1, 13.54], [2.5, 6.1, 15.59], [-2.41, 6.93, 15.63], [-7.28, 10.4, 15.63], [-0.01, 2.57, 15.67], [-1.21, 6.04, 17.72], [-1.2, 3.47, 17.76], [1.26, 6.93, 17.76], [-6.04, 9.56, 17.79], [-0.03, 2.67, 19.87], [2.4, 3.5, 19.82], [-2.35, 6.92, 19.94], [2.41, 6.06, 19.94], [-6.08, 9.46, 21.78], [1.39, 6.86, 22.19], [-1.16, 3.44, 22.17], [-1.11, 6.1, 22.13], [2.81, 5.97, 24.05], [-9.65, 7.06, 23.91], [-7.12, 10.32, 24.05], [0.14, 2.63, 24.25], [-5.0, 6.09, 7.09], [-0.4, 0.31, 7.79], [-0.53, 10.58, 7.88], [-2.5, 9.5, 6.75], [-3.59, 12.93, 9.26], [-3.25, 10.33, 9.04], [-6.09, 7.01, 9.25], [-3.5, 2.68, 9.28], [-2.35, 9.53, 11.34], [-4.85, 3.47, 11.32], [-4.82, 13.83, 11.38], [-4.9, 6.05, 11.41], [1.26, 9.5, 13.46], [-6.08, 6.93, 13.5], [-3.61, 10.4, 13.5], [-8.51, 6.1, 13.54], [-4.84, 6.1, 15.59], [-9.75, 6.93, 15.63], [0.06, 10.4, 15.63], [-2.41, 9.5, 15.67], [-3.62, 12.97, 17.72], [-3.61, 10.4, 17.76], [-6.08, 6.93, 17.76], [-3.63, 2.63, 17.79], [-2.31, 9.56, 19.82], [0.15, 10.32, 20.0], [-0.04, 0.05, 19.85], [-4.84, 5.97, 19.89], [1.26, 9.48, 22.18], [-6.02, 6.89, 21.95], [-3.63, 10.36, 21.96], [-8.46, 6.09, 21.92], [-5.01, 6.29, 24.15], [-2.69, 7.18, 23.78], [-5.16, 3.75, 24.07], [-2.64, 9.69, 24.23], [-2.83, 7.23, 45.01], [-2.85, 7.18, 43.14], [-1.22, 6.03, 43.16], [-1.62, 8.9, 43.17], [2.86, 8.36, 41.24], [0.03, 7.8, 41.14], [0.03, 7.78, 39.24], [-1.59, 8.94, 39.24], [-1.2, 6.05, 39.24], [0.03, 7.78, 37.34], [-2.83, 7.2, 37.32], [-2.83, 7.21, 35.43], [-1.2, 6.05, 35.42], [-1.59, 8.94, 35.43], [2.89, 8.36, 33.53], [0.03, 7.78, 33.51], [0.03, 7.78, 31.61], [-1.59, 8.94, 31.61], [-1.2, 6.05, 31.61], [0.02, 7.82, 29.73], [-2.96, 7.35, 29.49], [-2.7, 7.07, 27.64], [-1.09, 6.03, 28.19], [-1.5, 8.97, 27.54], [-2.35, 1.68, 25.99], [0.42, 4.91, 45.01], [0.4, 4.87, 43.14], [2.03, 3.72, 43.16], [1.63, 6.59, 43.17], [-3.63, 12.99, 41.24], [3.28, 5.48, 41.14], [3.28, 5.47, 39.24], [1.65, 6.63, 39.24], [2.05, 3.74, 39.24], [3.28, 5.47, 37.34], [0.42, 4.89, 37.32], [0.42, 4.89, 35.43], [2.05, 3.74, 35.42], [1.66, 6.63, 35.43], [-3.61, 12.98, 33.53], [3.28, 5.47, 33.51], [3.28, 5.47, 31.61], [1.65, 6.63, 31.61], [2.05, 3.74, 31.61], [3.36, 5.45, 29.72], [0.61, 4.85, 29.74], [0.57, 4.93, 27.86], [2.03, 3.69, 27.51], [1.83, 6.66, 27.8], [-8.25, 6.56, 25.5], [-6.08, 9.54, 45.01], [-6.1, 9.49, 43.14], [-4.47, 8.35, 43.16], [-4.87, 11.22, 43.17], [-0.38, 10.68, 41.24], [-3.22, 10.11, 41.14], [-3.22, 10.09, 39.24], [-4.84, 11.25, 39.24], [-4.45, 8.36, 39.24], [-3.22, 10.09, 37.34], [-6.07, 9.51, 37.32], [-6.07, 9.52, 35.43], [-4.45, 8.36, 35.42], [-4.84, 11.25, 35.43], [-0.36, 10.67, 33.53], [-3.22, 10.09, 33.51], [-3.22, 10.09, 31.61], [-4.84, 11.25, 31.61], [-4.45, 8.36, 31.61], [-3.29, 10.1, 29.71], [-6.23, 9.44, 29.96], [-5.72, 9.67, 28.06], [-4.24, 7.99, 26.98], [-4.59, 11.78, 27.12], [0.18, 10.27, 25.8], [-0.36, 10.69, 45.01], [-0.38, 10.65, 43.14], [1.25, 9.5, 43.16], [-4.09, 5.44, 43.17], [0.4, 4.9, 41.24], [-2.43, 4.33, 41.14], [-2.43, 4.32, 39.24], [-4.06, 5.47, 39.24], [1.26, 9.52, 39.24], [-2.44, 4.31, 37.34], [-0.36, 10.67, 37.32], [-0.36, 10.67, 35.43], [1.26, 9.51, 35.42], [-4.06, 5.47, 35.43], [0.42, 4.89, 33.53], [-2.44, 4.31, 33.51], [-2.43, 4.32, 31.61], [-4.06, 5.47, 31.61], [1.26, 9.52, 31.61], [-2.48, 4.32, 29.73], [-0.56, 10.77, 29.63], [-0.32, 10.63, 27.76], [1.26, 9.49, 28.07], [-3.93, 5.27, 27.57], [0.32, 5.29, 26.01], [2.89, 8.38, 45.01], [2.86, 8.34, 43.14], [4.5, 7.19, 43.16], [-0.84, 3.13, 43.17], [-6.1, 9.52, 41.24], [0.82, 2.02, 41.14], [0.81, 2.01, 39.24], [-0.81, 3.16, 39.24], [4.51, 7.2, 39.24], [0.81, 2.0, 37.34], [2.89, 8.36, 37.32], [2.89, 8.36, 35.43], [4.51, 7.2, 35.42], [-0.81, 3.16, 35.43], [-6.07, 9.51, 33.53], [0.81, 2.0, 33.51], [0.81, 2.01, 31.61], [-0.81, 3.16, 31.61], [4.51, 7.2, 31.61], [0.76, 1.99, 29.72], [-1.92, 1.39, 29.72], [-1.95, 1.5, 27.84], [-0.23, 0.58, 27.45], [-0.82, 3.27, 27.75], [-6.25, 9.57, 25.26], [-3.61, 13.0, 45.01], [-3.63, 12.96, 43.14], [-2.0, 11.81, 43.16], [-7.34, 7.75, 43.17], [-2.85, 7.21, 41.24], [-5.68, 6.64, 41.14], [-5.68, 6.63, 39.24], [-7.31, 7.78, 39.24], [-1.98, 11.83, 39.24], [-5.68, 6.63, 37.34], [-3.61, 12.98, 37.32], [-3.61, 12.98, 35.43], [-1.99, 11.83, 35.42], [-7.31, 7.78, 35.43], [-2.83, 7.2, 33.53], [-5.68, 6.62, 33.51], [-5.68, 6.63, 31.61], [-7.31, 7.78, 31.61], [-1.98, 11.83, 31.61], [-5.63, 6.6, 29.72], [-8.35, 6.04, 29.33], [-8.3, 6.3, 27.45], [-6.7, 4.92, 27.18], [-7.09, 7.83, 27.58], [-2.05, 6.72, 25.86]], "largest_force_eV_per_A": 0.068}, "notes_on_the_results": {"warnings": ["The crystals have begun to react or mix, and the values include that. These atoms have lost at least half of their shortest bonds to their own crystal, and are bonded to the other: 1 F of SnF₄ (from Sn to Al)."]}, "run_times": ["structure search with the learned potential PET-MAD and D3 (222 atoms): 674 s on 16 vCPUs (Intel Xeon).", "r²SCAN+rVV10 potentials and edges of a bulk crystal in our DFT code, 2 runs (5 to 8 atoms): 5 to 8 s each on 16 vCPUs (AMD EPYC).", "HSE06 band edges of a bulk crystal in our DFT code, 2 runs (5 to 8 atoms): 6 to 17 s each on 16 vCPUs (AMD EPYC).", "r²SCAN+rVV10 relaxation of a slab in our DFT code, 3 runs (72 to 222 atoms): 178 to 984 s each on 16 vCPUs (AMD EPYC, Intel Xeon).", "r²SCAN+rVV10 single point of a slab in our DFT code, 3 runs (72 to 222 atoms): 41 to 559 s each on 16 vCPUs (AMD EPYC, Intel Xeon)."]}